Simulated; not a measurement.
{"series": "The (111) films of TiSi2 (C54) with both faces ending in Si that, as cut, lies 0.28 Å above the next layer, of Si, with H on the upper face", "what_changes": "the thickness", "about": "These values are gathered from the members' own records, and the series may have further members that aren't given here. A pair of members is compared in the methods that have both. The methods disagree on it if two put it in opposite orders, each by more than any stated margin, and it's otherwise too close to tell if one is within that margin. Signs are counted likewise. A percentage is null where the mean size is within the margin. Agreement between methods doesn't show that they're right.", "quantities": [{"quantity": "the ballistic conductance per area along [1-10], in 1/(fΩ m²)", "methods_and_checks": ["Plane-wave DFT in VASP, for perfect, free-standing cuts through the crystal, relaxed in r²SCAN, and scaled to each other method's lattice. The cover has one atom in each repeat of the bare film, or 4.4 per nm². It's perfectly ordered, so it changes the bands but scatters nothing. Its atoms lie 4.8 Å apart, in rows that are 4.7 Å apart and run at 0° to [1-10] and 76° to [10-1]. Sizes are nominal. The ballistic conductance counts the open channels at 300 K, and isn't a resistivity. It hasn't been checked against measurements."], "members": [{"member": "0.87 nm, of Ti4HSi10", "note": "Of the bare film. An atom moved by 0.7 Å from the ideal cut, so this has partly rebuilt itself, and may no longer have the named faces or the crystal's packing.", "r²SCAN": 0.327, "PBEsol": 0.335, "RPBE": 0.332}, {"member": "1.24 nm, of Ti6HSi14", "note": "Of the bare film. An atom moved by 0.7 Å from the ideal cut, so this has partly rebuilt itself, and may no longer have the named faces or the crystal's packing.", "r²SCAN": 0.317, "PBEsol": 0.321, "RPBE": 0.316}], "agreement": {"margin": 0.02, "all methods": {"on_each_member's_sign": {"agree": 2, "disagree": 0}, "on_each_pair's_order": {"agree": 0, "disagree": 0, "too_close_to_tell": 1}}, "PBEsol against r²SCAN": {"on_each_member's_sign": {"agree": 2, "disagree": 0}, "on_each_pair's_order": {"agree": 0, "disagree": 0, "too_close_to_tell": 1}, "mean_difference": 0.006, "mean_absolute_difference_as_percent_of_the_mean_size": 1.9, "mean_absolute_difference_in_changes_between_members_as_percent_of_their_mean_size": null}, "RPBE against r²SCAN": {"on_each_member's_sign": {"agree": 2, "disagree": 0}, "on_each_pair's_order": {"agree": 0, "disagree": 0, "too_close_to_tell": 1}, "mean_difference": 0.002, "mean_absolute_difference_as_percent_of_the_mean_size": 0.9, "mean_absolute_difference_in_changes_between_members_as_percent_of_their_mean_size": null}}}, {"quantity": "the ballistic conductance per area along [10-1], in 1/(fΩ m²)", "methods_and_checks": ["Plane-wave DFT in VASP, for perfect, free-standing cuts through the crystal, relaxed in r²SCAN, and scaled to each other method's lattice. The cover has one atom in each repeat of the bare film, or 4.4 per nm². It's perfectly ordered, so it changes the bands but scatters nothing. Its atoms lie 4.8 Å apart, in rows that are 4.7 Å apart and run at 0° to [1-10] and 76° to [10-1]. Sizes are nominal. The ballistic conductance counts the open channels at 300 K, and isn't a resistivity. It hasn't been checked against measurements."], "members": [{"member": "0.87 nm, of Ti4HSi10", "note": "Of the bare film. An atom moved by 0.7 Å from the ideal cut, so this has partly rebuilt itself, and may no longer have the named faces or the crystal's packing.", "r²SCAN": 0.34, "PBEsol": 0.34, "RPBE": 0.341}, {"member": "1.24 nm, of Ti6HSi14", "note": "Of the bare film. An atom moved by 0.7 Å from the ideal cut, so this has partly rebuilt itself, and may no longer have the named faces or the crystal's packing.", "r²SCAN": 0.344, "PBEsol": 0.346, "RPBE": 0.339}], "agreement": {"margin": 0.02, "all methods": {"on_each_member's_sign": {"agree": 2, "disagree": 0}, "on_each_pair's_order": {"agree": 0, "disagree": 0, "too_close_to_tell": 1}}, "PBEsol against r²SCAN": {"on_each_member's_sign": {"agree": 2, "disagree": 0}, "on_each_pair's_order": {"agree": 0, "disagree": 0, "too_close_to_tell": 1}, "mean_difference": 0.001, "mean_absolute_difference_as_percent_of_the_mean_size": 0.3, "mean_absolute_difference_in_changes_between_members_as_percent_of_their_mean_size": null}, "RPBE against r²SCAN": {"on_each_member's_sign": {"agree": 2, "disagree": 0}, "on_each_pair's_order": {"agree": 0, "disagree": 0, "too_close_to_tell": 1}, "mean_difference": -0.002, "mean_absolute_difference_as_percent_of_the_mean_size": 0.9, "mean_absolute_difference_in_changes_between_members_as_percent_of_their_mean_size": null}}}, {"quantity": "the adsorption energy over half a molecule, in eV", "methods_and_checks": ["Plane-wave DFT in VASP, for perfect, free-standing cuts through the crystal, relaxed in r²SCAN, and scaled to each other method's lattice. The cover has one atom in each repeat of the bare film, or 4.4 per nm². It's perfectly ordered, so it changes the bands but scatters nothing. Its atoms lie 4.8 Å apart, in rows that are 4.7 Å apart and run at 0° to [1-10] and 76° to [10-1]. Sizes are nominal. The ballistic conductance counts the open channels at 300 K, and isn't a resistivity. It hasn't been checked against measurements."], "members": [{"member": "0.87 nm, of Ti4HSi10", "note": "Of the bare film. An atom moved by 0.7 Å from the ideal cut, so this has partly rebuilt itself, and may no longer have the named faces or the crystal's packing.", "r²SCAN": -0.34, "PBEsol": -0.37, "RPBE": -0.16}, {"member": "1.24 nm, of Ti6HSi14", "note": "Of the bare film. An atom moved by 0.7 Å from the ideal cut, so this has partly rebuilt itself, and may no longer have the named faces or the crystal's packing.", "r²SCAN": -0.34, "PBEsol": -0.36, "RPBE": -0.16}], "agreement": {"margin": 0.03, "all methods": {"on_each_member's_sign": {"agree": 2, "disagree": 0}, "on_each_pair's_order": {"agree": 0, "disagree": 0, "too_close_to_tell": 1}}, "PBEsol against r²SCAN": {"on_each_member's_sign": {"agree": 2, "disagree": 0}, "on_each_pair's_order": {"agree": 0, "disagree": 0, "too_close_to_tell": 1}, "mean_difference": -0.025, "mean_absolute_difference_as_percent_of_the_mean_size": 7.4, "mean_absolute_difference_in_changes_between_members_as_percent_of_their_mean_size": null}, "RPBE against r²SCAN": {"on_each_member's_sign": {"agree": 2, "disagree": 0}, "on_each_pair's_order": {"agree": 0, "disagree": 0, "too_close_to_tell": 1}, "mean_difference": 0.18, "mean_absolute_difference_as_percent_of_the_mean_size": 52.9, "mean_absolute_difference_in_changes_between_members_as_percent_of_their_mean_size": null}}}]}